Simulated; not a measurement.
{"formula": "Y2ZnO4", "space_group": "C2/m", "property": "band gap", "method": {"name": "HSE06, without phonons or spin–orbit coupling, but for the values that name the coupling", "program": "dft"}, "values": {"band_gap_eV": 4.63, "gap_type": "direct", "valence_top_at": "Γ", "conduction_bottom_at": "Γ", "least_direct_gap_eV": 4.63, "band_gap_with_spin_orbit_eV": 4.62}, "structure": {"cell": {"a": 13.357, "b": 3.541, "c": 9.724, "beta": 121.08}, "sites": [["Y", "4i", 0.1132, 0, 0.4517], ["Y", "4i", 0.3433, 0, 0.1874], ["Zn", "4i", 0.349, 0, 0.7898], ["O", "4i", 0.0809, 0, 0.6544], ["O", "4i", 0.2548, 0, 0.3677], ["O", "4i", 0.298, 0, 0.9326], ["O", "4i", 0.4546, 0, 0.7211]], "relaxed_in": "r²SCAN", "starting_structure": "a guess, made by putting other elements into another crystal's structure, and relaxing or resizing it with learned potentials"}, "ground_state": {"method": "r²SCAN", "program": "dft", "energy_above_hull_meV_per_atom": 63, "band_gap_eV": 3.54, "magnetic_order": "none"}, "notes_on_the_results": {"notes": ["The gap with spin–orbit coupling is HSE06's, less the 0.01 eV that the coupling takes from the gap in r²SCAN on this structure."], "on_the_method": {"known_error": "In our tests on crystals other than halides to which it gave 4 to 6 eV, HSE06 missed 14 measured band gaps by 0.4 eV on average, nearly always too narrow, and 28 edges of absorption by as much, either way."}}, "run_times": {"this_property": ["HSE06 single point with band energies (14 atoms, 36 k-points, bands at 2 k-points): 16 s on 16 vCPUs (AMD EPYC).", "r²SCAN+SOC single point with band energies (14 atoms, 54 k-points, with a search for the band edges over many further k-points): 12 s on 16 vCPUs (AMD EPYC).", "Together these used 7.5 vCPU-minutes.", "Of these, the runs added for a study of the band edges with spin–orbit coupling (methods run: r²SCAN+SOC) used 3.2 vCPU-minutes.", "A calculation may also rest on runs that weren't added for it."]}}